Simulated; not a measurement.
{"property": "ideal tensile strength", "host": "TaSi2", "host_structure": "C40", "load": "tension along [1 0 -1 0]", "series": ["Ideal strengths of C40 TaSi2", "The ideal strength of C40 crystals in tension along [1 0 -1 0]"], "definition": "The crystal is stretched along [1 0 -1 0], which is z, with its atoms and the other five stresses relaxed. The x axis is along [-1 2 -1 0]. The ideal strength is the first peak of the true stress against the engineering strain, along a path that keeps the cell's periodicity and the symmetry that the load leaves. It is an upper bound for a crystal with no defects, and real ones usually fail far below it.", "method": "r²SCAN, PBEsol and RPBE each relaxed the crystal and followed its own path, in VASP 6.6.1 (a patched build), in a cell of 9 atoms with 972 k-points and Methfessel–Paxton smearing of 0.2 eV. All values are from plane waves to 600 eV and the PAW datasets Ta_sv_GW and Si. Stresses were corrected for the basis's Pulay stress. An optimiser of ours relaxed whatever the load's symmetry leaves free, until what was left should change the stress by about 1% or 0.02 GPa, though a point, even the peak, can be some 6% high where the crystal is about to give way. The highest point was then nudged, within that symmetry, and relaxed again more tightly. A fall of under 2% or 0.12 GPa isn't counted as a peak. The peak is the highest calculated point, so its strain can be off by half a step, and its stress can be about 2% low. The runs had no spin, and at the highest stress a start from parallel moments found no lower state. r²SCAN's path was tested near its highest stress, and further back if it was unstable there. The test took the phonons by finite displacements (Phonopy), at the 2 wavevectors of a supercell of 18 atoms with 128 k-points, and long waves in every direction from the elastic constants under that stress. It misses instabilities at other wavevectors, and any that has healed by that strain. Wavevectors are in the conventional cell's reciprocal vectors. There is no spin–orbit coupling, zero-point motion or temperature.", "known_errors": "On the cases calculated so far, the main method missed its check against published measurements, most of them taken from abstracts or at second hand: the limit in tension should be at least the strength of the best whiskers, nanowires and sheets, and was 2.4 times that at the median of 31 axes. But it was over 10% below in 5, mostly fcc metals along [1 1 0], whose measurements are themselves doubtful. Over all, the order was right in 84% of the pairs whose measurements differ by over 30%. In a sample of cases, a finer k-mesh with less smearing moved most peaks by under 1%, but several metals' by up to 7%. Where a curve pauses, the mesh can also decide whether that pause counts as the first peak, and so change the value severalfold. Single points in a second code, our DFT code, on the same structures gave most peak stresses within 2%, and all over 1 GPa within 6%. A metal's first slope is less certain than its peak. ", "peak_stress_GPa": {"r2SCAN": 25.6, "PBEsol": 26.0, "RPBE": 22.8}, "agreement": "The methods span 3.2 GPa, or 13% of their mean size.", "strain_at_the_peak_percent": {"r2SCAN": 15.0, "PBEsol": 16.3, "RPBE": 15.0}, "how_the_path_ends": {"r2SCAN, PBEsol and RPBE": "The stress passes through a smooth peak."}, "earlier_instability": "In r²SCAN no tested phonon or long wave is clearly unstable at a strain of 12.5%, where the stress is 97% of its highest.", "peak_stress_over_modulus_under_this_load_r2SCAN": 0.072, "unstrained_crystal": {"space_group": "P6_222 (180)", "conventional_cell_to_which_the_indices_refer": {"r2SCAN": {"a_ang": 4.777, "c_ang": 6.555, "gamma": 120.0}, "PBEsol": {"a_ang": 4.762, "c_ang": 6.559, "gamma": 120.0}, "RPBE": {"a_ang": 4.826, "c_ang": 6.623, "gamma": 120.0}}, "modulus_under_this_load_from_the_elastic_constants_r2SCAN_GPa": 356, "the_same_from_a_parabola_through_the_path's_first_three_points_r2SCAN_GPa": 355, "structure_r2SCAN": {"cell_ang": [[-2.389, 0.0, 4.137], [4.777, 0.0, 0.0], [0.0, 6.555, 0.0]], "atoms_ang": ["Ta -1.194 3.278 2.069", "Ta 2.389 1.093 0.000", "Ta 1.194 5.463 2.069", "Si 1.134 3.278 0.655", "Si 2.389 1.093 2.828", "Si 3.643 5.463 0.655", "Si 1.255 3.278 3.483", "Si 0.000 1.093 1.310", "Si -1.255 5.463 3.483"]}}, "path_r2SCAN": {"columns": ["strain_percent", "stress_GPa", "energy_meV_per_atom", "volume_change_percent", "strain_along_x_percent", "strain_along_y_percent", "the_Ta–Si_bond_that_stretches_most_ang"], "rows": ["0.0 | 0.0 | 0.0 | 0.0 | 0.0 | 0.0 | 2.828", "1.0 | 3.41 | 1.5 | 0.7 | -0.1 | -0.2 | 2.859", "2.5 | 8.0 | 9.3 | 1.7 | -0.4 | -0.4 | 2.905", "5.0 | 14.3 | 34.3 | 3.4 | -0.8 | -0.8 | 2.985", "7.5 | 19.1 | 71.4 | 5.0 | -1.2 | -1.1 | 3.07", "10.0 | 22.5 | 117.1 | 6.6 | -1.7 | -1.4 | 3.163", "12.5 | 24.7 | 168.5 | 8.2 | -2.1 | -1.7 | 3.265", "15.0 | 25.6 | 222.9 | 9.8 | -2.4 | -2.2 | 3.376", "17.5 | 25.0 | 277.3 | 11.4 | -2.5 | -2.8 | 3.499"]}, "tests_of_stability_r2SCAN": {"columns": ["strain_percent", "lowest_phonon", "stiffness_of_the_softest_long_wave_GPa"], "rows": ["12.5 | 2.10 THz at q = (0, 0, 0.5) | 47.5"]}, "path_PBEsol_strain_percent_and_stress_GPa": "0.0 0.0; 1.0 3.37; 2.5 7.91; 5.0 14.1; 7.5 19.0; 10.0 22.4; 12.5 24.7; 15.0 26.0; 16.3 26.0; 17.5 26.0; 18.8 25.4; 20.0 24.6", "path_RPBE_strain_percent_and_stress_GPa": "0.0 0.0; 1.0 3.04; 2.5 7.12; 5.0 12.8; 7.5 17.0; 10.0 20.0; 12.5 21.9; 15.0 22.8; 17.5 22.5; 20.0 21.0", "at_the_highest_stress_r2SCAN": {"space_group": "C222 (21)", "stresses_xx_yy_zz_yz_xz_xy_GPa_tension_positive": [-0.01, -0.05, 25.6, 0.0, 0.0, 0.0], "bonds_in_the_cell_with_their_lengths_unstrained_and_here_ang": ["2 Ta–Si: 2.83 to 3.38", "4 Ta–Si: 2.72 to 3.18", "2 Si–Si: 2.83 to 3.16", "2 Si–Si: 2.83 to 3.07", "2 Si–Si: 2.62 to 2.78", "1 Si–Si: 2.62 to 2.76", "2 Si–Si: 2.55 to 2.64", "5 more sets", "4 Ta–Si: 2.72 to 2.71", "4 Ta–Si: 2.60 to 2.59", "4 Si–Si: 2.55 to 2.50"], "structure": {"cell_ang": [[-2.332, 0.0, 4.758], [4.664, 0.0, 0.0], [0.0, 6.411, 0.0]], "atoms_ang": ["Ta -1.166 3.221 2.379", "Ta 2.332 1.069 0.000", "Ta 1.166 5.327 2.379", "Si 1.137 3.222 0.799", "Si 2.332 1.069 3.376", "Si 3.526 5.326 0.799", "Si 1.195 3.222 3.959", "Si 0.000 1.069 1.382", "Si -1.195 5.326 3.959"]}}, "run_times": ["r²SCAN relaxation of the crystal, in VASP (9 atoms): 604 s on 32 vCPUs (AMD EPYC).", "r²SCAN relaxations along the path, in VASP (9 atoms): 1,080 s on 32 vCPUs (AMD EPYC).", "r²SCAN single point at the peak, and a trial of moments, in VASP (9 atoms): 373 s on 32 vCPUs (AMD EPYC).", "r²SCAN phonons and stiffness of the unstrained crystal, in VASP (36 atoms): 4,470 s on 32 vCPUs (AMD EPYC).", "r²SCAN phonons and stiffness of the strained crystal, in VASP (18 atoms): 3,077 s on 32 vCPUs (AMD EPYC).", "PBEsol relaxation of the crystal, in VASP (9 atoms): 117 s on 32 vCPUs (AMD EPYC).", "PBEsol relaxations along the path, in VASP (9 atoms): 960 s on 32 vCPUs (Intel Xeon).", "RPBE relaxation of the crystal, in VASP (9 atoms): 113 s on 32 vCPUs (Intel Xeon).", "RPBE relaxations along the path, in VASP (9 atoms): 951 s on 32 vCPUs (AMD EPYC)."]}